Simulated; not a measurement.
{"series": "Pairs of an interstitial H with a defect between the sites in silicon, at the charge +1", "what_changes": "the partner", "about": "These values are gathered from the members' own records, and the series may have further members that aren't given here. A pair of members is compared in the methods that have both. The methods disagree on it if two put it in opposite orders, each by more than any stated margin, and it's otherwise too close to tell if one is within that margin. Signs are counted likewise. A percentage is null where the mean size is within the margin. Agreement between methods doesn't show that they're right.", "quantities": [{"quantity": "the relaxation volume with the Fermi level tied to the conduction band's edge, in Å³", "methods_and_checks": ["Plane-wave PAW DFT, from supercells' stresses, with each method on its own lattice. Against measurements, and as a share of their mean size, HSE06 missed the volumes of 12 dopants in Si, Ge, GaAs and diamond by 20% on average, the pressure shifts of 16 levels in Si, Ge, GaAs and InP by 19%, and the traceless dipoles of 6 defects in Si and diamond by 26%, with every clear sign right. Most of those levels' shifts are largely the band's own. No other host was checked, and so no oxide or nitride."], "members": [{"member": "an interstitial C", "HSE06": 8.0, "DD-r²SCAN": 8.4, "r²SCAN": 8.4}, {"member": "an interstitial O", "HSE06": 14.1, "DD-r²SCAN": 14.1, "r²SCAN": 14.2}], "agreement": {"margin": 0.7, "all methods": {"on_each_member's_sign": {"agree": 2, "disagree": 0}, "on_each_pair's_order": {"agree": 1, "disagree": 0}}, "DD-r²SCAN against HSE06": {"on_each_member's_sign": {"agree": 2, "disagree": 0}, "on_each_pair's_order": {"agree": 1, "disagree": 0}, "mean_difference": 0.2, "mean_absolute_difference_as_percent_of_the_mean_size": 1.8, "mean_absolute_difference_in_changes_between_members_as_percent_of_their_mean_size": 6.6}, "r²SCAN against HSE06": {"on_each_member's_sign": {"agree": 2, "disagree": 0}, "on_each_pair's_order": {"agree": 1, "disagree": 0}, "mean_difference": 0.25, "mean_absolute_difference_as_percent_of_the_mean_size": 2.3, "mean_absolute_difference_in_changes_between_members_as_percent_of_their_mean_size": 4.9}}}]}